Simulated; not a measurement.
{"formula": "La2AgS4", "space_group": "P2_1/c", "property": "effective masses", "method": {"name": "r²SCAN without spin–orbit coupling or phonons, as the bare bands' conductivity masses, averaged over each edge's carriers at 300 K", "program": "The DFT code and BoltzTraP2 26.3.1", "known_error": "In our tests against HSE06 with spin–orbit coupling, r²SCAN's mean masses were 8% off for the electrons of 12 semiconductors and 13% off for the holes of nine, which were mostly too light."}, "notes": ["A carrier's mass is the harmonic mean over directions.", "The distance to the next band is the least at one k-point, among the states within 0.1 eV of the edge.", "Coordinates of k are in the reciprocal axes of the conventional cell.", "The remaining notes are on the crystal's structure and ground state.", "r²SCAN puts Cu's and Ag's filled d levels too high, so such a compound's gap is typically 0.6 to 1.1 eV too narrow, and can close."], "structure": {"cell": {"a": 8.05, "b": 7.553, "c": 10.99, "beta": 103.01}, "sites": [["Ag", "4e", 0.168, 0.1073, 0.4775], ["La", "4e", 0.0597, 0.637, 0.3394], ["La", "4e", 0.4483, 0.6976, 0.1506], ["S", "4e", 0.075, 0.6988, 0.6001], ["S", "4e", 0.2438, 0.1131, 0.7128], ["S", "4e", 0.3332, 0.6021, 0.8823], ["S", "4e", 0.3935, 0.0427, 0.0314]], "relaxed_in": "r²SCAN", "starting_structure": "a guess, made by putting other elements into another crystal's structure, and relaxing or resizing it with learned potentials"}, "values": {"electron_mass_mₑ": 1.6, "electron_masses_by_direction_mₑ": {"at 22° from a": 0.78, "along b": 2.9, "at 6° from [101]": 3.6}, "electron_density_of_states_mass_mₑ": 3.1, "effective_density_of_conduction_states_at_300_K_per_cm3": 1.4e+20, "conduction_bottom_at": "near k = (0, 0.37, 0)", "distance_to_the_next_conduction_band_eV": 0.0, "hole_mass_mₑ": 2.2, "hole_masses_by_direction_mₑ": {"at 3° from the normal to the ab plane": 2.0, "along b": 2.2, "at 3° from a": 2.4}, "hole_density_of_states_mass_mₑ": 5.0, "effective_density_of_valence_states_at_300_K_per_cm3": 2.8e+20, "valence_top_at": "near k = (0.39, 0.45, 0.08)", "distance_to_the_next_valence_band_eV": 0.0}, "ground_state": {"method": "r²SCAN", "program": "dft", "energy_above_hull_meV_per_atom": 28, "magnetic_order": "none"}, "run_times": {"this_property": ["r²SCAN single point with band energies, 6 runs (28 atoms, 18 k-points): from 17 s (bands at 28 k-points) to 1.7 min (bands at 320 k-points) on 16 vCPUs (AMD EPYC), summing to 6.7 min.", "r²SCAN single point with band energies (28 atoms, 18 k-points, bands at 2 k-points): 19 s on 4 vCPUs (AMD EPYC).", "BoltzTraP2, band interpolation and Boltzmann transport (28 atoms, 10 bands, 666 irreducible k-points): 13 s on 4 vCPUs (Intel Xeon).", "Together these used 1.8 vCPU-hours."]}}